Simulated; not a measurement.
{"series": "The 180° wall on (010), with the tetragonal pattern reversed and the polar layers in register, which is locally Pbca, moving so that the threefold oxygens pass through the cations' plane, into the next tetrahedron along c, in HfO₂ alloyed with Si, in arrangement 1", "what_changes": "the share of its Hf that is replaced", "about": "These values are gathered from the members' own records, and the series may have further members that aren't given here. A pair of members is compared in the methods that have both. The methods disagree on it if two put it in opposite orders, each by more than any stated margin, and it's otherwise too close to tell if one is within that margin. Signs are counted likewise. A percentage is null where the mean size is within the margin. Agreement between methods doesn't show that they're right.", "quantities": [{"quantity": "the wall's energy, in mJ/m²", "methods_and_checks": ["Plane-wave PAW DFT at 0 K in the DFT code. The structures are r²SCAN+rVV10's, and the other methods are single points on those, scaled to their own lattices. No directly measured wall energy was found to check these against."], "members": [{"member": "1.8%", "r²SCAN+rVV10": -37.0, "r²SCAN": -21.0, "PBEsol": -27.0, "LDA": -39.0, "HSE06": -11.0}, {"member": "3.6%", "r²SCAN+rVV10": -18.0, "r²SCAN": -3.0, "PBEsol": -18.0, "LDA": -31.0, "HSE06": 4.0}, {"member": "7.1%", "note": "Even in a single domain, at least one of the 14 polar rows keeps under a sixth of the pure host's shift, so the domains are only partly polar.", "r²SCAN+rVV10": 13.0, "r²SCAN": 29.0, "PBEsol": 7.0, "LDA": -8.0, "HSE06": 35.0}, {"member": "8.9%", "note": "Even in a single domain, at least one of the 14 polar rows keeps under a sixth of the pure host's shift, so the domains are only partly polar.", "r²SCAN+rVV10": 18.0, "r²SCAN": 33.0, "PBEsol": 19.0, "LDA": 4.0, "HSE06": 40.0}], "agreement": {"margin": 10.0, "all methods": {"on_each_member's_sign": {"agree": 1, "disagree": 0, "too_close_to_tell": 3}, "on_each_pair's_order": {"agree": 4, "disagree": 0, "too_close_to_tell": 2}}, "r²SCAN against r²SCAN+rVV10": {"on_each_member's_sign": {"agree": 3, "disagree": 0, "too_close_to_tell": 1}, "on_each_pair's_order": {"agree": 5, "disagree": 0, "too_close_to_tell": 1}, "mean_difference": 15.5, "mean_absolute_difference_as_percent_of_the_mean_size": 72.1, "mean_absolute_difference_in_changes_between_members_as_percent_of_their_mean_size": 2.0}, "PBEsol against r²SCAN+rVV10": {"on_each_member's_sign": {"agree": 3, "disagree": 0, "too_close_to_tell": 1}, "on_each_pair's_order": {"agree": 4, "disagree": 0, "too_close_to_tell": 2}, "mean_difference": 1.25, "mean_absolute_difference_as_percent_of_the_mean_size": 19.8, "mean_absolute_difference_in_changes_between_members_as_percent_of_their_mean_size": 25.0}, "LDA against r²SCAN+rVV10": {"on_each_member's_sign": {"agree": 2, "disagree": 0, "too_close_to_tell": 2}, "on_each_pair's_order": {"agree": 4, "disagree": 0, "too_close_to_tell": 2}, "mean_difference": -12.5, "mean_absolute_difference_as_percent_of_the_mean_size": 58.1, "mean_absolute_difference_in_changes_between_members_as_percent_of_their_mean_size": 29.6}, "HSE06 against r²SCAN+rVV10": {"on_each_member's_sign": {"agree": 3, "disagree": 0, "too_close_to_tell": 1}, "on_each_pair's_order": {"agree": 5, "disagree": 0, "too_close_to_tell": 1}, "mean_difference": 23.0, "mean_absolute_difference_as_percent_of_the_mean_size": 107.0, "mean_absolute_difference_in_changes_between_members_as_percent_of_their_mean_size": 6.1}}}]}